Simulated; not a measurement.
{"formula": "V12FeCo3", "space_group": "Pmmm", "property": "Bader charges", "method": {"name": "r²SCAN, with Bader's analysis of the density", "program": "our DFT code", "known_error": "In our tests on over 100 crystals, our DFT code's and VASP's mean charges of an element differed by 0.01 e in the median, and by about 0.3 e at most, in perchlorates, where our DFT code's match a calculation with all the electrons."}, "notes": ["A Bader charge is not an oxidation state: in a salt it's usually smaller, and in an alloy it also counts how the atoms share the space.", "Our own script averages the atoms' charges, and gives any maximum of the density on a bond between two like atoms of a non-metal or metalloid to those atoms.", "Electrons between the atoms, as in an electride, count as an atom's unless the density has a maximum there.", "The remaining notes are on the crystal's structure and ground state.", "r²SCAN can give a metal moments that are too large, or that the real one lacks, and can choose the wrong order."], "values": {"mean_charges_e": {"V": 0.53, "Fe": -1.49, "Co": -1.62}, "mean_basin_volumes_Å3": {"V": 11.0, "Fe": 16.0, "Co": 16.1}}, "structure": {"cell": {"a": 4.618, "b": 4.619, "c": 9.235}, "sites": [["V", "2i", 0.2506, 0, 0], ["V", "2j", 0.2501, 0, 0.5], ["V", "2r", 0, 0.5, 0.1254], ["V", "2r", 0, 0.5, 0.3756], ["V", "4v", 0.5, 0.2504, 0.2494], ["Fe", "1f", 0.5, 0.5, 0], ["Co", "1h", 0.5, 0.5, 0.5], ["Co", "2q", 0, 0, 0.2509]], "relaxed_in": "r²SCAN", "starting_structure": "a guess, made by putting other elements into another crystal's structure, and relaxing or resizing it with learned potentials"}, "ground_state": {"method": "r²SCAN", "program": "our DFT code", "energy_above_hull_meV_per_atom": 0, "magnetic_order": "antiferromagnetic"}, "run_times": {"this_property": ["Our DFT code, r²SCAN single point with Bader charges (32 atoms, 256 k-points, spin-polarised): 4.8 min on 16 vCPUs (Intel Xeon)."]}}